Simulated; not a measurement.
{"series": "Adsorption of ammonia and the primary amines, RNH2, on TiN(111), with a full layer of O in the places of the next N, and H on one O in three", "what_changes": "the group R", "about": "These values are gathered from the members' own records, and the series may have further members that aren't given here. A pair of members is compared in the methods that have both. The methods disagree on it if two put it in opposite orders, each by more than any stated margin, and it's otherwise too close to tell if one is within that margin. Signs are counted likewise. A percentage is null where the mean size is within the margin. Agreement between methods doesn't show that they're right.", "quantities": [{"quantity": "adsorption energy, in eV", "methods_and_checks": ["Plane-wave PAW DFT, with one adsorbate in a periodic slab's cell. A learned potential proposed the poses, r²SCAN+rVV10 relaxed the best, and the other functionals took its lowest structure, which they relaxed again on metals and left as it was elsewhere, so another form may be lower in them. Each value is for the lowest structure found in which the adsorbate stays whole, counted from the clean slab and the free adsorbate, and is negative for binding. A member that reacted in every start, or in effect in its lowest structure, is missing. Reactions weren't searched for and no barrier was calculated, so a member with no remark on a lower product may be only metastable too. Members can also differ in their cell, as each one's coverage shows, and unlike surfaces in their slab's thickness and in how fully they're ended."], "members": [{"member": "NH3", "note": "1.1 per nm²; hydrogen-bonded; its class is unchecked against measurements", "r²SCAN+rVV10": -0.71, "rev-vdW-DF2": -0.69, "vdW-DF2": -0.58}, {"member": "BuNH2", "note": "1.1 per nm²; hydrogen-bonded; the search also met a lower product of a reaction, at -1.22 eV in r²SCAN+rVV10; its class is unchecked against measurements", "r²SCAN+rVV10": -1.14, "rev-vdW-DF2": -1.07, "vdW-DF2": -0.94}, {"member": "aniline", "note": "1.1 per nm²; hydrogen-bonded; its class is unchecked against measurements", "r²SCAN+rVV10": -0.91, "rev-vdW-DF2": -0.86, "vdW-DF2": -0.8}], "agreement": {"margin": 0.05, "all methods": {"on_each_member's_sign": {"agree": 3, "disagree": 0}, "on_each_pair's_order": {"agree": 3, "disagree": 0}}, "rev-vdW-DF2 against r²SCAN+rVV10": {"on_each_member's_sign": {"agree": 3, "disagree": 0}, "on_each_pair's_order": {"agree": 3, "disagree": 0}, "mean_difference": 0.0467, "mean_absolute_difference_as_percent_of_the_mean_size": 5.1, "mean_absolute_difference_in_changes_between_members_as_percent_of_their_mean_size": 11.6}, "vdW-DF2 against r²SCAN+rVV10": {"on_each_member's_sign": {"agree": 3, "disagree": 0}, "on_each_pair's_order": {"agree": 3, "disagree": 0}, "mean_difference": 0.147, "mean_absolute_difference_as_percent_of_the_mean_size": 15.9, "mean_absolute_difference_in_changes_between_members_as_percent_of_their_mean_size": 20.9}}}]}